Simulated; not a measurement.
{"property": "local vibrational modes of a defect", "host": "β-Ga₂O₃", "formula": "Ga2O3", "defect": "N on a site of O", "symbol": "N_O", "charge": "-1", "space_group_of_the_host": "C2/m", "series": ["Local modes of an atom on a site of O in β-Ga₂O₃", "Local modes of N_O in β-Ga₂O₃, by charge", "Local modes of N_O(-1) across hosts"], "method": "Every value is calculated by DFT, and not measured, in the plane-wave PAW program VASP 6.6.1, and is in the meta-GGA r²SCAN unless it's under another method's name. The cell has 80 sites, on the lattice of r²SCAN in our DFT code, with one mean-value k-point, a cutoff of 500 eV and the PAW files Ga_d_GW, N_GW_new and O_GW_new. Its charge has a uniform background, and its forces no correction for that. Each run began with a rough one in PBEsol, from neutral atoms, whose mismatch in charge can set off a BRMIX warning there. The form and spin that it starts from were the lowest at this charge in HSE06, in a search of many sites, shapes and spins in our DFT code, on an earlier build, in which this charge is stable for some Fermi levels. That leaves out states whose carrier spreads into the host's bands. Such a search misses a lower form in about 4% of cases. r²SCAN relaxed that start, and moved the light atom (N#1) by ±0.02 Å along three axes. The other force constants began as the perfect supercell's in r²SCAN, with guessed springs for new bonds. Those that a local mode needs were then calculated, by further moves along it, until at least 95% of it lay along calculated moves. That analysis is by our own code. To compare methods, the screened hybrid HSE06 and the GGAs PBEsol and RPBE were each set to relax the defect in that cell, and to move it there along the highest of those modes, up to three (only the highest of a degenerate set), allowing for a small change in their shape. All keep that one lattice. Each method's own would change its values. There is no dispersion term, spin–orbit coupling, temperature or zero-point expansion of the lattice.", "lab_check": "For modes of heavier atoms, r²SCAN passed a check against 45 measured lines in semiconductors, with none in an oxide. It found no mode for one. Its harmonic values of the rest were 2.0% off on average and 9% at worst, and its changes between defects in one host were 8% off, with the right sign in 269 of the 270 that were over 3%. HSE06 was about 2% off, and PBEsol and RPBE 3 to 4% too low. Over both H and heavier atoms, 45 isotope shifts were 4.6% off. Most of the measured lines were read in abstracts, reviews and tables, and no mode in a gap of the host's bands was among them.", "known_error": "In 95 defects in oxides, nitrides and other crystals with wide gaps, a cell of about twice this size changed local modes by 0.5% on average and 2.6% at most, but for one that relaxed otherwise. A 2×2×2 k-mesh changed those of about 120 defects by 0.2% on average and 3% at most. Harder PAW files at 950 eV changed 115 defects' modes by 0.5% on average and 7% at most. Moving every atom changed three defects' by at most 0.2%. A mode near a band's edge can count as local in one cell and not in another, and one can be missed if it's weakly localised, above all in a gap, or if it lies mostly on a displaced neighbour. Under 1,000 cm⁻¹ HSE06's values, which come from its forces, are now and then rough. ", "definitions": "A local mode here lies outside the perfect crystal's phonon bands (over 1% above their top, or in a gap and 2.5% clear of them), and has at least 30% of its kinetic energy on the light atoms and their neighbours. The defect's other atoms may have modes of their own, which are given apart, and only where they were calculated and lie over 2% above the bands. The point group is that of the atoms within about 3 Å of the defect, to 0.05 Å. Modes that it makes degenerate are given as one, at their mean, since the cell's shape and its k-points can split them, and can lower the point group too. Wavenumbers are harmonic unless they're called anharmonic, and are for each element's commonest isotope. Whether a mode shows in infrared absorption or Raman scattering isn't calculated. A light atom's force constants and own wavenumbers are with every other atom held, along its three principal axes, and aren't lines of a spectrum. Its quartiles are those of the wavenumbers among which its kinetic energy along that axis is shared once all atoms move. Inside the host's bands these are rough, since they rest mostly on the perfect crystal's force constants, and are no sharp lines. A small v is a vacancy.", "structure_in_r²SCAN": {"shape": "One N lies on a 4-fold site of O, with 4 Ga at 1.85 to 1.97 Å.", "point_group": "Cs", "atoms_Å": {"N#1": "0.000 0.000 0.000", "Ga#2": "1.319 0.007 -1.296", "Ga#3": "-1.790 0.000 -0.741", "Ga#4": "-0.136 1.463 1.311", "Ga#5": "-0.140 -1.462 1.315", "O#6": "-0.567 0.001 2.576"}, "largest_force_left_eV/Å": 0.006}, "electrons_in_r²SCAN": {"net_spin_μB": 0, "least_gap_within_one_spin_at_the_k_point_eV": 3.61, "energies_of_other_net_spins_above_it_unrelaxed_eV": {"2 μB": 3.76}}, "top_of_the_host's_phonon_bands_in_r²SCAN": "809 cm⁻¹, from the force constants of a perfect cell of 170 sites. Those lack the long-range field of the longest longitudinal optical waves, which may lie higher, or in a gap. Without that field a gap among the optical bands can also close, and a mode in it then isn't listed.", "local_modes": [{"r²SCAN_wavenumber_cm⁻¹": 846, "degeneracy": 1, "lies": "5% above the host's phonon bands, but so near them that the longest longitudinal optical waves, which the cell lacks, may reach it", "motion": "It mainly stretches Ga#2–N#1.", "shares_of_its_kinetic_energy": {"N#1": 0.74, "O#6": 0.11, "Ga#2": 0.04}, "moves_for_a_longest_of_1": {"N#1": "-0.71 0.00 0.71", "Ga#2": "0.07 0.00 -0.07", "O#6": "-0.03 0.00 -0.36"}, "changes_of_bonds_with_those_moves": {"N#1–Ga#2": 1.1, "N#1–Ga#3": -0.4, "N#1–Ga#4": -0.54, "N#1–Ga#5": -0.54}, "isotopes_in_r²SCAN": [{"change": "¹⁵N in place of ¹⁴N at N#1", "wavenumber_cm⁻¹": 826, "shift_cm⁻¹": -19.9}, {"change": "¹⁸O in place of ¹⁶O at O#6", "wavenumber_cm⁻¹": 842, "shift_cm⁻¹": -4.3}], "by_method_cm⁻¹": {"r²SCAN": 846, "HSE06": 844, "PBEsol": 818, "RPBE": 834}, "methods'_range_as_%_of_their_mean": 3.4}], "light_atoms_in_r²SCAN": [{"atom": "N#1", "neighbours_Å": {"Ga#2": 1.85, "Ga#3": 1.937, "Ga#4": 1.969, "Ga#5": 1.971}, "principal_axes": [{"axis": "-0.72 0.00 0.70", "force_constant_eV/Å²": 32.3, "own_wavenumber_cm⁻¹": 792, "quartiles_cm⁻¹": [790, 850, 850]}, {"axis": "-0.70 -0.01 -0.72", "force_constant_eV/Å²": 19.7, "own_wavenumber_cm⁻¹": 619, "quartiles_cm⁻¹": [580, 620, 670]}, {"axis": "-0.01 1.00 -0.01", "force_constant_eV/Å²": 16.8, "own_wavenumber_cm⁻¹": 571, "quartiles_cm⁻¹": [550, 570, 620]}]}], "bonds_by_method_Å": {"N#1–Ga#2": {"r²SCAN": 1.85, "HSE06": 1.85, "PBEsol": 1.85, "RPBE": 1.846}}, "host_crystal": {"primitive_cell_Å": ["0.0000 3.0398 0.0000", "-1.3888 0.0000 5.6410", "6.1283 -1.5199 0.0022"], "supercell_matrices": {"80 sites": [[-1, 1, -1], [2, 0, -1], [-3, -1, -1]]}}, "run_times": ["r²SCAN relaxation, force constants and local modes, in VASP, in the small cell (80 atoms): 2,054 s on 16 vCPUs (AMD EPYC).", "HSE06 relaxation and displacements, in VASP, in the small cell (80 atoms): 2,836 s on 32 vCPUs (AMD EPYC).", "PBEsol relaxation and displacements, in VASP, in the small cell (80 atoms): 425 s on 16 vCPUs (AMD EPYC).", "RPBE relaxation and displacements, in VASP, in the small cell (80 atoms): 443 s on 16 vCPUs (Intel Xeon).", "r²SCAN single point at another spin, in VASP, in the small cell (80 atoms): 287 s on 16 vCPUs (AMD EPYC)."]}